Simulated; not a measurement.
{"material": "P6/mmm LaGa₂(10-11) on I-42d MgSiAs₂(100)", "family": "metals on semiconductors and insulators", "design": {"substrate": "MgSiAs2", "film": "LaGa2", "fit": 1}, "method": "One abrupt interface between two stoichiometric slabs in vacuum, at 0 K, with the film strained to the substrate. Indices are on the axes of each space group's standard setting. Each crystal was relaxed beforehand in r²SCAN+rVV10 in VASP. The learned potential PET-MAD ranked its faces and endings, and with D3 chose the arrangement, and but for magnetic metals and some other magnets set the film's thinning and inner displacements and each slab's far face, which DFT holds as they are. r²SCAN+rVV10 in our DFT code (PAW, 480 eV, dipole correction) relaxed up to 6 Å on each side of the interface, and the same atoms of each slab alone, for up to three pairs of endings. The values are those of the pair with the highest work of separation less the cost of its two cuts, which is the potential's less what the bare slabs gain in DFT. Band edges are those of the unstrained bulk crystals in HSE06, plus any spin–orbit shift from r²SCAN in VASP, lined up by the atoms' potentials in each slab's middle, and followed to the interface along any field there.", "check_against_measurements": {"summary": "The barriers were compared with published measurements on 249 pairs, whatever face was measured and with a pair's two barriers related by its measured gap, and were 0.45 eV off for electrons and 0.53 for holes (root mean square), with the largest misses on wide gaps. Their differences between two substrates under one metal beat predicting none, though for electrons only narrowly without the gaps of over 5 eV, but those between two metals on one substrate didn't: they were 0.44 eV off against 0.38, though 70% of those measured at 0.2 eV or more had the right sign. The works were compared with those of 62 pairs, mostly from liquid drops on ceramics or glass and then raised by 28% (the median by which the solid metals' calculated surface energies exceed their liquids' measured surface tensions), and were 0.76 J/m² too high on average, most of all on nitrides, SiC and diamond, and their differences were worse than predicting none (1.04 against 0.54 J/m²). The dipole is unchecked. Where two metals' barriers were calculated to differ by 0.65 eV or more, the measured difference was typically a third of that, so a ranking of metals is the calculation's, and may not hold in real contacts. The 25 electron barriers that were calculated at 0.6 eV or less, with 1.5 eV or more for holes, were 0.5 eV too low on average. About a fifth of the library was added after this comparison: most of its magnets, ordered alloys and semimetals, every crystal of over 24 atoms, and those with Pr, Nd or a noble gas. Eleven electron barriers with those metals, seven of them Cr's, were then 0.77 eV off, or 0.43 without Cr on BN, which was 2.2 eV too low. Three more were stopped unfinished.", "properties": {"electron barrier": {"bar": "missed, with an error in a change of substrate of 0.63 eV, against a bar of 0.40 and 1.31 for predicting no change", "least_change_taken_as_resolved": "0.65 eV"}, "hole barrier": {"bar": "missed, with an error in a change of substrate of 0.80 eV, against a bar of 0.40 and 1.71 for predicting no change", "least_change_taken_as_resolved": "0.8 eV"}}, "failed": {"a barrier's change between two metals on one substrate": "an error of 0.44 eV, against a bar of 0.40 and 0.38 for predicting no change", "work of separation": "an error in a change of 1.04 J/m², against a bar of 0.45 and 0.54 for predicting no change"}}, "warnings": ["Nothing tests how far the two crystals would react in time, or whether this interface could be grown. Other faces, endings or oxygen contents can give very different values."], "caution": "Some of these results are doubtful; see the notes after them.", "substrate": {"formula": "MgSiAs2", "space_group": "I-42d", "lattice_lengths_A": [5.901, 5.901, 10.67], "face": "(100)", "cells_in_the_ending": 1, "outer_planes_before_relaxing": "MgSi, As₃ at 1.4 Å, As at 1.7 Å, Mg₂Si₂ at 3.0 Å (the cut goes through a plane of Mg₂Si₂, and leaves it partly filled, with MgSi)", "on_the_relaxed_bare_face": "each element's outermost atom lies at a depth of 0.0 Å for Mg, 0.4 Å for As and 1.1 Å for Si", "hse06_gap_eV": 1.76, "r2scan_rvv10_gap_without_spin_orbit_coupling_eV": 1.47, "spin_orbit_coupling_included": true, "bare_ionisation_energy_eV": 5.39, "bare_electron_affinity_eV": 3.63}, "film": {"formula": "LaGa2", "space_group": "P6/mmm", "lattice_lengths_A": [4.283, 4.283, 4.457], "face": "(10-11)", "cells_in_the_ending": 1, "outer_planes_before_relaxing": "Ga, La at 0.5 Å, Ga at 1.0 Å, Ga at 2.9 Å", "on_the_relaxed_bare_face": "each element's outermost atom lies at a depth of 0.0 Å for Ga and 0.3 Å for La", "note": "The lattice lengths are the unstrained crystal's, and the bare levels the strained film's.", "bare_work_function_eV": 3.7}, "fit": "5 cells of LaGa₂(10-11) on 2 of MgSiAs₂(100), with [10-1-2] along [010], in 125.9 Å² and 203 atoms; the film is strained by +1.8% and −0.4% in the plane and −0.4% along its normal", "values": {"electron_barrier_eV": 0.86, "hole_barrier_eV": 0.89, "work_of_separation_J_per_m2": 1.63, "shortest_distance_across_A": 2.42, "interface_dipole_eV": -0.8}, "standard_errors": {}, "definitions": {"electron_barrier_eV": "The substrate's conduction edge less the Fermi level.", "hole_barrier_eV": "The Fermi level less the substrate's valence edge.", "work_of_separation_J_per_m2": "The energy to part the interface into two relaxed slabs, with the film still strained.", "shortest_distance_across_A": "The shortest distance between an atom of the substrate and one of the film.", "interface_dipole_eV": "How far joining raises the film's levels against the substrate's, from where a common vacuum level puts them."}, "search": ["the learned potential PET-MAD, with D3's dispersion, relaxed 32 placings of 2 pairs of endings, and has a work of separation of 1.72 J/m² for this one", "MgSiAs₂ ends, before relaxing and in one cell of its face, in MgSi, As₃ at 1.4 Å, As at 1.7 Å, Mg₂Si₂ at 3.0 Å (the cut goes through a plane of Mg₂Si₂, and leaves it partly filled, with MgSi)", "LaGa₂ ends, before relaxing and in one cell of its face, in Ga, La at 0.5 Å, Ga at 1.0 Å, Ga at 2.9 Å"], "other_endings": ["in the same DFT with MgSiAs₂ ending in As₂, Mg₂Si₂ at 1.5 Å, As₃ at 2.9 Å (the cut goes through a plane of As₄, and leaves it partly filled, with As₂), which ranks 0.21 J/m² behind: electron barrier 0.74 eV, hole barrier 1.02 eV, dipole −0.81 eV and work of separation 1.34 J/m², with a bare ionisation energy of 5.53 eV for MgSiAs₂ and Ga–As nearest across (its joined cell's furthest atom, of As, moved 1.00 Å)"], "bonding": "shortest distance across 2.42 Å (Ga–As, the film's atom first); contacts within 1.17 times their covalent radii and 0.7 Å of both atoms' shortest: Ga–As 2.4 per nm² at 2.42–2.65 Å, Ga–Si 2.4 per nm² at 2.45–2.46 Å, Ga–Mg 3.2 per nm² at 2.70–3.00 Å, La–As 6.4 per nm² at 2.95–3.39 Å, La–Mg 0.8 per nm² at 3.40 Å", "structure": {"cell_A": [[-11.802, 0.0, 0.0], [-5.901, -10.67, 0.0], [0.0, 0.0, 50.4]], "symbols": "Mg Si As As As As Mg Mg Si Si As As As As Mg Mg Si Si As As As As Mg Mg Si Si As As As As Mg Mg Si Si As As As As Mg Mg Si Si As As As As Mg Mg Si Si As As As As Mg Mg Si Si As As As As Mg Si Mg Si As As As As Mg Mg Si Si As As As As Mg Mg Si Si As As As As Mg Mg Si Si As As As As Mg Mg Si Si As As As As Mg Mg Si Si As As As As Mg Mg Si Si As As As As Mg Mg Si Si As As As As Mg Si Ga La Ga Ga La Ga Ga La Ga Ga La Ga Ga La Ga Ga La Ga Ga La Ga Ga La Ga Ga La Ga Ga La Ga Ga La Ga Ga La Ga Ga La Ga Ga La Ga Ga La Ga Ga La Ga Ga La Ga Ga La Ga Ga La Ga Ga La Ga Ga La Ga Ga La Ga Ga La Ga Ga La Ga Ga La Ga", "substrate_atoms": 128, "positions_from_the_learned_potential_A": [[-5.49, -0.29, 8.5], [-12.53, -4.29, 6.9], [-6.69, -6.03, 8.39], [-10.84, -4.22, 8.61], [-9.75, -9.11, 8.38], [-7.61, -1.64, 8.68], [-8.8, -5.39, 9.93], [-11.62, -8.06, 9.93], [-8.85, -10.62, 9.93], [-11.93, -2.71, 10.12], [-10.35, -1.33, 11.23], [-7.55, -9.32, 11.45], [-7.24, -4.05, 11.57], [-10.31, -6.66, 11.69], [-5.9, 0.0, 12.96], [-8.85, -2.67, 12.96], [-11.8, -5.33, 12.96], [-8.85, -8.0, 12.96], [-7.38, -6.67, 14.23], [-10.54, -4.0, 14.44], [-10.11, -9.34, 14.44], [-7.38, -1.33, 14.65], [-8.85, -5.33, 15.91], [-11.8, -8.0, 15.91], [-2.95, 0.0, 15.91], [-11.8, -2.67, 15.91], [-10.33, -1.33, 17.18], [-7.59, -9.34, 17.39], [-7.16, -4.0, 17.39], [-10.33, -6.67, 17.6], [-5.9, 0.0, 18.87], [-8.85, -2.67, 18.87], [-11.8, -5.33, 18.87], [-8.85, -8.0, 18.87], [-7.38, -6.67, 20.13], [-10.54, -4.0, 20.34], [-10.11, -9.34, 20.34], [-7.38, -1.33, 20.55], [-8.85, -5.33, 21.82], [-11.8, -8.0, 21.82], [-2.95, 0.0, 21.82], [-11.8, -2.67, 21.82], [-10.33, -1.33, 23.08], [-7.59, -9.34, 23.29], [-7.16, -4.0, 23.29], [-10.33, -6.67, 23.5], [-5.9, 0.0, 24.77], [-8.85, -2.67, 24.77], [-11.8, -5.33, 24.77], [-8.85, -8.0, 24.77], [-7.42, -6.61, 26.05], [-10.53, -4.08, 26.32], [-10.02, -9.4, 26.24], [-7.45, -1.28, 26.37], [-8.79, -5.31, 27.95], [-11.83, -8.28, 27.66], [-2.83, -0.01, 27.74], [-11.94, -2.77, 27.68], [-10.59, -1.32, 28.91], [-7.44, -9.55, 29.33], [-6.94, -3.86, 29.29], [-10.78, -6.88, 29.53], [-8.24, -1.67, 29.93], [-8.45, -7.36, 29.74], [-11.39, -0.29, 8.5], [-6.63, -4.29, 6.9], [-12.59, -6.03, 8.39], [-4.94, -4.22, 8.61], [-15.65, -9.11, 8.38], [-1.71, -1.64, 8.68], [-14.7, -5.39, 9.93], [-5.72, -8.06, 9.93], [-14.75, -10.62, 9.93], [-6.03, -2.71, 10.12], [-4.45, -1.33, 11.23], [-13.45, -9.32, 11.45], [-13.15, -4.05, 11.57], [-4.41, -6.66, 11.69], [0.0, 0.0, 12.96], [-2.95, -2.67, 12.96], [-5.9, -5.33, 12.96], [-14.75, -8.0, 12.96], [-13.28, -6.67, 14.23], [-4.64, -4.0, 14.44], [-16.01, -9.34, 14.44], [-1.48, -1.33, 14.65], [-2.95, -5.33, 15.91], [-5.9, -8.0, 15.91], [-8.85, 0.0, 15.91], [-5.9, -2.67, 15.91], [-4.43, -1.33, 17.18], [-13.49, -9.34, 17.39], [-13.06, -4.0, 17.39], [-4.43, -6.67, 17.6], [0.0, 0.0, 18.87], [-2.95, -2.67, 18.87], [-5.9, -5.33, 18.87], [-14.75, -8.0, 18.87], [-13.28, -6.67, 20.13], [-4.64, -4.0, 20.34], [-16.01, -9.34, 20.34], [-1.48, -1.33, 20.55], [-2.95, -5.33, 21.82], [-5.9, -8.0, 21.82], [-8.85, 0.0, 21.82], [-5.9, -2.67, 21.82], [-4.43, -1.33, 23.08], [-13.49, -9.34, 23.29], [-13.06, -4.0, 23.29], [-4.43, -6.67, 23.5], [0.0, 0.0, 24.77], [-2.95, -2.67, 24.77], [-5.9, -5.33, 24.77], [-14.75, -8.0, 24.77], [-13.22, -6.75, 26.04], [-4.64, -3.96, 26.27], [-16.14, -9.2, 26.23], [-1.48, -1.37, 26.4], [-14.63, -5.34, 27.65], [-6.01, -7.92, 27.82], [-9.09, -0.06, 27.56], [-5.95, -2.53, 27.68], [-4.6, -0.99, 29.0], [-13.53, -9.71, 29.06], [-13.18, -3.84, 29.34], [-4.39, -6.55, 29.47], [-3.96, -3.55, 29.78], [-14.93, -8.31, 30.32], [-4.72, -7.75, 43.5], [-14.27, -5.61, 43.24], [-5.82, -5.61, 42.85], [-13.5, -7.74, 41.0], [-5.05, -7.74, 40.36], [-14.31, -5.61, 40.01], [-4.11, -5.61, 38.11], [-13.37, -7.75, 37.63], [-4.92, -7.74, 37.16], [-12.44, -5.57, 35.26], [-3.97, -5.63, 34.84], [-13.2, -7.75, 34.45], [-14.86, -7.75, 32.68], [-12.39, -5.58, 31.72], [-4.22, -5.64, 31.84], [-10.62, -9.88, 43.5], [-8.37, -7.75, 43.24], [-11.72, -7.75, 42.85], [-7.6, -9.88, 41.0], [-10.95, -9.88, 40.36], [-8.41, -7.74, 40.01], [-10.01, -7.74, 38.11], [-7.47, -9.88, 37.63], [-10.82, -9.88, 37.16], [-6.57, -7.79, 35.26], [-9.89, -7.76, 34.81], [-7.35, -9.92, 34.22], [-9.14, -9.96, 32.48], [-6.42, -7.8, 31.82], [-9.94, -7.73, 31.71], [-4.72, -3.48, 43.5], [-2.47, -1.34, 43.24], [-5.82, -1.35, 42.85], [-13.5, -3.48, 41.0], [-5.05, -3.48, 40.36], [-2.51, -1.34, 40.01], [-4.11, -1.34, 38.11], [-13.37, -3.48, 37.63], [-4.92, -3.48, 37.16], [-0.76, -1.35, 35.32], [-3.99, -1.37, 34.79], [-13.06, -3.44, 34.09], [-3.25, -3.46, 32.54], [-12.45, -1.35, 31.42], [-4.28, -1.36, 31.57], [-10.62, -1.35, 43.5], [-14.27, -9.88, 43.24], [-5.82, -9.88, 42.85], [-7.6, -1.34, 41.0], [-10.95, -1.34, 40.36], [-14.31, -9.88, 40.01], [-15.91, -9.88, 38.11], [-7.47, -1.34, 37.63], [-10.82, -1.34, 37.16], [-12.32, -9.9, 35.21], [-15.81, -9.91, 34.88], [-7.48, -1.32, 34.51], [-8.92, -1.33, 32.5], [-12.43, -9.83, 31.9], [-16.02, -9.93, 31.81], [-10.62, -5.61, 43.5], [-8.37, -3.48, 43.24], [-11.72, -3.48, 42.85], [-7.6, -5.61, 41.0], [-10.95, -5.61, 40.36], [-8.41, -3.48, 40.01], [-10.01, -3.48, 38.11], [-7.47, -5.61, 37.63], [-10.82, -5.61, 37.16], [-6.58, -3.49, 35.36], [-9.91, -3.43, 34.89], [-7.45, -5.64, 34.43], [-9.1, -5.56, 32.56], [-6.57, -3.49, 32.22], [-10.13, -3.42, 31.75]], "relaxed_positions_A": [[-5.49, -0.29, 8.5], [-12.53, -4.29, 6.9], [-6.69, -6.03, 8.39], [-10.84, -4.22, 8.61], [-9.75, -9.11, 8.38], [-7.61, -1.64, 8.68], [-8.8, -5.39, 9.93], [-11.62, -8.06, 9.93], [-8.85, -10.62, 9.93], [-11.93, -2.71, 10.12], [-10.35, -1.33, 11.23], [-7.55, -9.32, 11.45], [-7.24, -4.05, 11.57], [-10.31, -6.66, 11.69], [-5.9, 0.0, 12.96], [-8.85, -2.67, 12.96], [-11.8, -5.33, 12.96], [-8.85, -8.0, 12.96], [-7.38, -6.67, 14.23], [-10.54, -4.0, 14.44], [-10.11, -9.34, 14.44], [-7.38, -1.33, 14.65], [-8.85, -5.33, 15.91], [-11.8, -8.0, 15.91], [-2.95, 0.0, 15.91], [-11.8, -2.67, 15.91], [-10.33, -1.33, 17.18], [-7.59, -9.34, 17.39], [-7.16, -4.0, 17.39], [-10.33, -6.67, 17.6], [-5.9, 0.0, 18.87], [-8.85, -2.67, 18.87], [-11.8, -5.33, 18.87], [-8.85, -8.0, 18.87], [-7.38, -6.67, 20.13], [-10.54, -4.0, 20.34], [-10.11, -9.34, 20.34], [-7.38, -1.33, 20.55], [-8.85, -5.33, 21.82], [-11.8, -8.0, 21.82], [-2.95, 0.0, 21.82], [-11.8, -2.67, 21.82], [-10.33, -1.33, 23.08], [-7.59, -9.34, 23.29], [-7.16, -4.0, 23.29], [-10.33, -6.67, 23.5], [-5.9, 0.0, 24.77], [-8.85, -2.67, 24.77], [-11.8, -5.33, 24.77], [-8.85, -8.0, 24.77], [-7.4, -6.62, 26.04], [-10.52, -4.11, 26.33], [-10.02, -9.4, 26.24], [-7.46, -1.27, 26.37], [-8.7, -5.3, 27.93], [-11.87, -8.33, 27.62], [-2.82, -0.01, 27.74], [-11.92, -2.79, 27.69], [-10.62, -1.3, 28.91], [-7.48, -9.48, 29.32], [-6.9, -3.84, 29.29], [-11.13, -7.43, 29.91], [-8.25, -1.65, 29.92], [-8.74, -7.4, 29.61], [-11.39, -0.29, 8.5], [-6.63, -4.29, 6.9], [-12.59, -6.03, 8.39], [-4.94, -4.22, 8.61], [-15.65, -9.11, 8.38], [-1.71, -1.64, 8.68], [-14.7, -5.39, 9.93], [-5.72, -8.06, 9.93], [-14.75, -10.62, 9.93], [-6.03, -2.71, 10.12], [-4.45, -1.33, 11.23], [-13.45, -9.32, 11.45], [-13.15, -4.05, 11.57], [-4.41, -6.66, 11.69], [0.0, 0.0, 12.96], [-2.95, -2.67, 12.96], [-5.9, -5.33, 12.96], [-14.75, -8.0, 12.96], [-13.28, -6.67, 14.23], [-4.64, -4.0, 14.44], [-16.01, -9.34, 14.44], [-1.48, -1.33, 14.65], [-2.95, -5.33, 15.91], [-5.9, -8.0, 15.91], [-8.85, 0.0, 15.91], [-5.9, -2.67, 15.91], [-4.43, -1.33, 17.18], [-13.49, -9.34, 17.39], [-13.06, -4.0, 17.39], [-4.43, -6.67, 17.6], [0.0, 0.0, 18.87], [-2.95, -2.67, 18.87], [-5.9, -5.33, 18.87], [-14.75, -8.0, 18.87], [-13.28, -6.67, 20.13], [-4.64, -4.0, 20.34], [-16.01, -9.34, 20.34], [-1.48, -1.33, 20.55], [-2.95, -5.33, 21.82], [-5.9, -8.0, 21.82], [-8.85, 0.0, 21.82], [-5.9, -2.67, 21.82], [-4.43, -1.33, 23.08], [-13.49, -9.34, 23.29], [-13.06, -4.0, 23.29], [-4.43, -6.67, 23.5], [0.0, 0.0, 24.77], [-2.95, -2.67, 24.77], [-5.9, -5.33, 24.77], [-14.75, -8.0, 24.77], [-13.23, -6.73, 26.03], [-4.63, -3.95, 26.27], [-16.13, -9.22, 26.21], [-1.47, -1.38, 26.4], [-14.61, -5.34, 27.7], [-5.99, -7.97, 27.79], [-9.12, -0.08, 27.57], [-5.94, -2.51, 27.68], [-4.6, -0.96, 29.02], [-13.59, -9.69, 29.05], [-13.15, -3.83, 29.37], [-4.47, -6.51, 29.46], [-3.91, -3.49, 29.76], [-15.03, -8.32, 30.32], [-4.78, -7.74, 43.6], [-14.33, -5.61, 43.34], [-5.88, -5.61, 42.95], [-13.55, -7.74, 41.09], [-5.11, -7.74, 40.46], [-14.37, -5.61, 40.11], [-4.17, -5.6, 38.2], [-13.43, -7.74, 37.73], [-4.98, -7.74, 37.25], [-12.52, -5.56, 35.37], [-4.03, -5.61, 34.85], [-13.15, -7.73, 34.43], [-14.87, -7.75, 32.7], [-12.38, -5.56, 31.83], [-4.18, -5.64, 31.84], [-10.68, -9.88, 43.6], [-8.43, -7.74, 43.34], [-11.78, -7.74, 42.95], [-7.65, -9.87, 41.09], [-11.01, -9.87, 40.46], [-8.47, -7.74, 40.11], [-10.07, -7.74, 38.2], [-7.52, -9.87, 37.73], [-10.88, -9.87, 37.25], [-6.62, -7.79, 35.36], [-9.9, -7.75, 34.91], [-7.28, -9.92, 34.25], [-9.14, -9.94, 32.66], [-6.47, -7.75, 31.8], [-9.72, -7.67, 31.85], [-4.78, -3.47, 43.6], [-2.52, -1.34, 43.34], [-5.88, -1.34, 42.95], [-13.55, -3.47, 41.09], [-5.11, -3.47, 40.46], [-2.57, -1.34, 40.11], [-4.17, -1.34, 38.2], [-13.43, -3.47, 37.73], [-4.98, -3.47, 37.25], [-0.83, -1.34, 35.44], [-4.06, -1.38, 34.85], [-13.14, -3.43, 34.22], [-3.24, -3.45, 32.57], [-12.54, -1.32, 31.43], [-4.25, -1.34, 31.61], [-10.68, -1.34, 43.6], [-14.33, -9.87, 43.34], [-5.88, -9.88, 42.95], [-7.65, -1.34, 41.09], [-11.01, -1.34, 40.46], [-14.37, -9.87, 40.11], [-15.97, -9.87, 38.2], [-7.52, -1.34, 37.73], [-10.88, -1.34, 37.25], [-12.42, -9.87, 35.34], [-15.83, -9.91, 34.93], [-7.43, -1.31, 34.53], [-8.87, -1.28, 32.52], [-12.37, -9.79, 31.9], [-16.07, -9.9, 31.87], [-10.68, -5.61, 43.6], [-8.43, -3.47, 43.34], [-11.78, -3.47, 42.95], [-7.65, -5.6, 41.09], [-11.01, -5.6, 40.46], [-8.47, -3.47, 40.11], [-10.07, -3.47, 38.2], [-7.52, -5.61, 37.73], [-10.88, -5.61, 37.25], [-6.64, -3.48, 35.44], [-9.94, -3.38, 34.98], [-7.37, -5.65, 34.43], [-9.17, -5.47, 32.76], [-6.55, -3.48, 32.23], [-10.13, -3.35, 31.83]], "largest_force_eV_per_A": 0.075}, "notes_on_the_results": {"known_limit": "Against measurements of liquid metals on crystals with a gap, this method's works of separation did worse than predicting no change. They are those of ideal, clean faces, and can be many times the measured ones, above all on diamond, SiC and nitrides. Our DFT code often warns that a k-mesh, which is shifted off Γ, lacks the crystal's symmetry. For 107 bulk crystals with that warning, the HSE06 gaps were within 0.1 eV of VASP's. Its effect on the slabs is untested. ", "warnings": ["MgSiAs₂'s bare levels, and so the dipole, are those of its partly filled plane, and may be far from a real surface's. So may the line-up, where the crystals hardly bond.", "The joined cell has rearranged, moving an atom of Mg in MgSiAs₂ by 1.6 Å, and another search could end elsewhere.", "Alone, the slab of MgSiAs₂ has rearranged, moving an atom of Si by 2.0 Å. Its bare levels are that slab's, and the work is measured against it."]}, "run_times": ["structure search with the learned potential PET-MAD and D3 (203 atoms): 414 s on 16 vCPUs (Intel Xeon).", "r²SCAN+rVV10 potentials and edges of a bulk crystal in our DFT code (8 atoms): 14 s on 16 vCPUs (Intel Xeon).", "HSE06 band edges of a bulk crystal in our DFT code (8 atoms): 16 s on 16 vCPUs (AMD EPYC).", "r²SCAN+rVV10 relaxation of a slab in our DFT code, 5 runs (75 to 203 atoms): 123 to 1,355 s each on 16 vCPUs (Intel Xeon).", "r²SCAN+rVV10 single point of a slab in our DFT code, 2 runs (203 atoms): 624 to 736 s each on 60 vCPUs (Intel Xeon).", "r²SCAN+rVV10 single point of a slab in our DFT code, 3 runs (75 to 128 atoms): 172 to 408 s each on 16 vCPUs (AMD EPYC, Intel Xeon)."]}